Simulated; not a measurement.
{"material": "Fm-3m BaS(100) on P4₁2₁2 SiO₂(001)", "family": "junctions of semiconductors and insulators", "design": {"substrate": "SiO2 P4_12_12", "film": "BaS", "fit": 1}, "method": "One abrupt interface between two stoichiometric slabs in vacuum, at 0 K, with the film strained to the substrate. Indices are on the axes of each space group's standard setting. Each crystal was relaxed beforehand in r²SCAN+rVV10 in VASP. The learned potential PET-MAD ranked its faces and endings, and with D3 chose the arrangement, and but for magnetic metals and some other magnets set the film's thinning and inner displacements and each slab's far face, which DFT holds as they are. r²SCAN+rVV10 in our DFT code (PAW, 480 eV, dipole correction) relaxed up to 6 Å on each side of the interface, and the same atoms of each slab alone, for up to three pairs of endings. The values are those of the pair with the highest work of separation less the cost of its two cuts, which is the potential's less what the bare slabs gain in DFT. That pair's bare substrate is then looked up in a table, made once beforehand, of the slabs that this library's calculations relaxed for the same cut of that face. The lowest in the same cell and on the same k-mesh is taken, unless one on another mesh, or in a smaller cell that tiles this one, is clearly lower. Any with more paired anions is passed over. The table's slab is run as it stands, in this cell and on this k-mesh, and here it's 0.98 J/m² lower than the search's own. So the work of separation, the substrate's bare levels and the dipole are that slab's. The bare film is the search's own, and may not be its lowest. The field that carries the joined cell's band edges to the interface is still fitted with the search's own slab. Band edges are those of the unstrained bulk crystals in HSE06, plus any spin–orbit shift, lined up by the atoms' potentials in each slab's middle, and followed to the interface along any field there. The spin–orbit shifts of BaS are from r²SCAN in VASP.", "check_against_measurements": {"summary": "The valence offsets were compared with published measurements on 103 pairs, whatever face was measured, and the conduction offsets on 40, many of them derived from measured gaps. They were 0.91 and 0.93 eV off (root mean square). Half of the valence offsets were within 0.38 eV, but 19 missed by over 1 eV, and the worst by 3.9 eV. Sorted afterwards, those with a face that is said to be made neutral by a partly filled plane, or with a warning of a field, did no better than predicting no change, and those with a gap of over 6 eV were about 1.2 eV off. The work and the dipole are unchecked. About a fifth of the library was added after this comparison: most of its magnets, ordered alloys and semimetals, every crystal of over 24 atoms, and those with Pr, Nd or a noble gas.", "properties": {"valence offset": {"bar": "missed, with a mean error in a change of 0.92 eV, against a bar of 0.35 and 1.76 for predicting no change", "least_change_taken_as_resolved": "0.95 eV"}, "conduction offset": {"bar": "missed, with a mean error in a change of 0.70 eV, against a bar of 0.35 and 1.42 for predicting no change", "least_change_taken_as_resolved": "0.95 eV"}}}, "known_limit": "Our DFT code often warns that a k-mesh, which is shifted off Γ, lacks the crystal's symmetry. For 107 bulk crystals with that warning, the HSE06 gaps were within 0.1 eV of VASP's. Its effect on the slabs is untested.", "warnings": ["Nothing tests how far the two crystals would react in time, or whether this interface could be grown. Other faces, endings or oxygen contents can give very different values."], "caution": "Some of these results are doubtful; see the notes after them.", "substrate": {"formula": "SiO2", "space_group": "P4_12_12", "lattice_lengths_A": [4.954, 4.954, 6.855], "face": "(001)", "cells_in_the_ending": 1, "outer_planes_before_relaxing": "O, Si at 1.3 Å, O at 1.7 Å, O at 2.5 Å", "on_the_relaxed_bare_face": "each element's outermost atom lies at a depth of 0.0 Å for O and 1.2 Å for Si", "hse06_gap_eV": 7.56, "r2scan_rvv10_gap_without_spin_orbit_coupling_eV": 6.27, "spin_orbit_coupling_included": false, "bare_ionisation_energy_eV": 9.43, "bare_electron_affinity_eV": 1.87}, "film": {"formula": "BaS", "space_group": "Fm-3m", "lattice_lengths_A": [6.388, 6.388, 6.388], "face": "(100)", "cells_in_the_ending": 1, "outer_planes_before_relaxing": "BaS, BaS at 3.2 Å", "on_the_relaxed_bare_face": "each element's outermost atom lies at a depth of 0.0 Å for Ba and 0.0 Å for S", "note": "The lattice lengths are the unstrained crystal's, and the bare levels the strained film's.", "hse06_gap_eV": 3.07, "r2scan_rvv10_gap_without_spin_orbit_coupling_eV": 2.5, "spin_orbit_coupling_included": true, "bare_ionisation_energy_eV": 4.8, "bare_electron_affinity_eV": 1.74}, "fit": "5 cells of BaS(100) on 4 of SiO₂(001), with [031] along [100], in 98.2 Å² and 192 atoms; the film is strained by −1.9% and −1.9% in the plane and +0.9% along its normal", "values": {"valence_offset_eV": 3.23, "conduction_offset_eV": -1.26, "work_of_separation_J_per_m2": 0.54, "shortest_distance_across_A": 2.09, "interface_dipole_eV": -1.39, "alignment": "straddling (type I), with the lower conduction edge in BaS and the higher valence edge in BaS"}, "standard_errors": {}, "definitions": {"valence_offset_eV": "The film's valence edge less the substrate's.", "conduction_offset_eV": "The film's conduction edge less the substrate's.", "work_of_separation_J_per_m2": "The energy to part the interface into two relaxed slabs, with the film still strained.", "shortest_distance_across_A": "The shortest distance between an atom of the substrate and one of the film.", "interface_dipole_eV": "How far joining raises the film's levels against the substrate's, from where a common vacuum level puts them."}, "search": ["the learned potential PET-MAD, with D3's dispersion, relaxed 32 placings of 2 pairs of endings, and has a work of separation of 1.54 J/m² for this one, against its own bare slabs", "SiO₂ ends, before relaxing and in one cell of its face, in O, Si at 1.3 Å, O at 1.7 Å, O at 2.5 Å", "BaS ends, before relaxing and in one cell of its face, in BaS, BaS at 3.2 Å"], "other_endings": ["with SiO₂ ending in O, Si at 0.4 Å, O at 0.9 Å, O at 1.7 Å, the search's own cells rank 0.10 J/m² behind in the same DFT, and that pair was taken no further"], "bonding": "shortest distance across 2.09 Å (S–Si, the film's atom first); contacts within 1.17 times their covalent radii and 0.7 Å of both atoms' shortest: S–Si 2.0 per nm² at 2.09 Å, Ba–O 6.1 per nm² at 2.47–3.28 Å", "structure": {"cell_A": [[9.907, 0.0, 0.0], [0.0, 9.907, 0.0], [0.0, 0.0, 50.4]], "symbols": "O Si O O Si O O Si O O Si O O Si O O Si O O Si O O Si O O Si O O Si O O Si O O Si O O Si O O Si O O Si O O Si O O Si O O Si O O Si O O Si O O Si O O Si O O Si O O Si O O Si O O Si O O Si O O Si O O Si O O Si O O Si O O Si O O Si O O Si O O Si O O Si O O Si O O Si O O Si O O Si O O Si O O Si O O Si O O Si O Ba S Ba S Ba S Ba S Ba S Ba S Ba S Ba S Ba S Ba S Ba S Ba S Ba S Ba S Ba S Ba S Ba S Ba S Ba S Ba S Ba S Ba S Ba S Ba S Ba S Ba S Ba S Ba S Ba S Ba S", "substrate_atoms": 132, "positions_from_the_learned_potential_A": [[3.04, 1.3, 6.69], [1.91, 0.94, 7.62], [1.26, 4.46, 7.92], [1.22, 1.94, 8.69], [1.5, 3.45, 9.17], [3.04, 3.63, 9.64], [0.56, 3.79, 10.43], [3.99, 3.99, 10.89], [3.77, 0.57, 11.34], [3.65, 3.05, 12.16], [3.44, 1.51, 12.61], [1.91, 1.3, 13.06], [4.38, 1.17, 13.87], [0.96, 0.96, 14.32], [1.17, 4.38, 14.77], [1.3, 1.91, 15.59], [1.51, 3.44, 16.04], [3.05, 3.65, 16.49], [0.57, 3.78, 17.3], [3.99, 3.99, 17.75], [3.78, 0.57, 18.2], [3.65, 3.05, 19.01], [3.44, 1.51, 19.46], [1.87, 1.3, 19.78], [4.33, 1.29, 20.78], [0.95, 0.88, 21.02], [1.09, 4.37, 21.73], [1.36, 1.75, 22.31], [1.46, 3.27, 22.85], [2.97, 3.51, 23.36], [0.45, 3.34, 24.13], [3.81, 2.87, 24.59], [3.68, 1.24, 24.58], [3.04, 6.25, 6.69], [1.91, 5.9, 7.62], [1.26, 9.41, 7.92], [1.22, 6.89, 8.69], [1.5, 8.41, 9.17], [3.04, 8.59, 9.64], [0.56, 8.74, 10.43], [3.99, 8.94, 10.89], [3.77, 5.52, 11.34], [3.65, 8.0, 12.16], [3.44, 6.47, 12.61], [1.91, 6.26, 13.06], [4.38, 6.13, 13.87], [0.96, 5.92, 14.32], [1.17, 9.34, 14.77], [1.3, 6.86, 15.59], [1.51, 8.39, 16.04], [3.05, 8.6, 16.49], [0.57, 8.73, 17.3], [3.99, 8.94, 17.75], [3.78, 5.52, 18.2], [3.65, 8.0, 19.01], [3.44, 6.47, 19.46], [1.93, 6.17, 19.94], [4.41, 6.06, 20.72], [0.98, 5.9, 21.2], [1.14, 9.21, 21.32], [1.45, 6.86, 22.44], [1.59, 8.47, 22.68], [3.08, 8.98, 23.03], [0.58, 8.84, 23.88], [3.91, 9.5, 24.34], [3.35, 8.8, 25.63], [8.0, 1.3, 6.69], [6.86, 0.94, 7.62], [6.21, 4.46, 7.92], [6.18, 1.94, 8.69], [6.46, 3.45, 9.17], [7.99, 3.63, 9.64], [5.51, 3.79, 10.43], [8.94, 3.99, 10.89], [8.72, 0.57, 11.34], [8.6, 3.05, 12.16], [8.39, 1.51, 12.61], [6.86, 1.3, 13.06], [9.34, 1.17, 13.87], [5.92, 0.96, 14.32], [6.13, 4.38, 14.77], [6.26, 1.91, 15.59], [6.47, 3.44, 16.04], [8.0, 3.65, 16.49], [5.52, 3.78, 17.3], [8.94, 3.99, 17.75], [8.73, 0.57, 18.2], [8.6, 3.05, 19.01], [8.39, 1.51, 19.46], [6.83, 1.37, 19.85], [9.29, 1.17, 20.74], [5.89, 1.0, 21.09], [6.17, 4.48, 22.04], [6.32, 1.88, 22.38], [6.43, 3.31, 23.12], [7.84, 3.43, 23.92], [5.36, 3.3, 24.37], [9.02, 2.54, 24.64], [8.94, 1.01, 24.17], [8.0, 6.25, 6.69], [6.86, 5.9, 7.62], [6.21, 9.41, 7.92], [6.18, 6.89, 8.69], [6.46, 8.41, 9.17], [7.99, 8.59, 9.64], [5.51, 8.74, 10.43], [8.94, 8.94, 10.89], [8.72, 5.52, 11.34], [8.6, 8.0, 12.16], [8.39, 6.47, 12.61], [6.86, 6.26, 13.06], [9.34, 6.13, 13.87], [5.92, 5.92, 14.32], [6.13, 9.34, 14.77], [6.26, 6.86, 15.59], [6.47, 8.39, 16.04], [8.0, 8.6, 16.49], [5.52, 8.73, 17.3], [8.94, 8.94, 17.75], [8.73, 5.52, 18.2], [8.6, 8.0, 19.01], [8.39, 6.47, 19.46], [6.92, 6.18, 20.08], [9.38, 6.16, 20.73], [5.91, 5.93, 21.32], [5.99, 9.34, 21.41], [6.11, 6.99, 22.53], [6.38, 8.57, 22.77], [7.95, 8.8, 22.99], [5.48, 9.16, 24.0], [8.95, 9.29, 24.18], [8.55, 8.55, 25.51], [3.08, 4.18, 43.71], [4.08, 7.15, 43.69], [4.08, 7.16, 40.54], [3.08, 4.19, 40.54], [3.08, 4.19, 37.31], [4.07, 7.16, 37.31], [4.07, 7.16, 34.08], [3.08, 4.19, 34.08], [3.04, 4.18, 30.88], [4.1, 7.1, 30.82], [4.07, 7.23, 27.4], [3.17, 3.74, 26.4], [5.07, 0.22, 43.71], [6.06, 3.19, 43.69], [6.06, 3.2, 40.54], [5.07, 0.23, 40.54], [5.06, 0.22, 37.31], [6.05, 3.2, 37.31], [6.05, 3.2, 34.08], [5.06, 0.22, 34.08], [5.01, 0.23, 30.87], [6.05, 3.22, 30.75], [6.1, 3.25, 27.44], [5.16, 0.36, 27.88], [9.03, 2.2, 43.71], [0.11, 5.17, 43.69], [0.11, 5.18, 40.54], [9.03, 2.21, 40.54], [9.03, 2.21, 37.31], [0.11, 5.18, 37.31], [0.11, 5.18, 34.08], [9.03, 2.21, 34.08], [9.04, 2.25, 30.92], [0.14, 5.11, 31.04], [9.54, 6.16, 25.87], [9.08, 2.6, 26.74], [1.1, 8.14, 43.71], [2.1, 1.21, 43.69], [2.09, 1.22, 40.54], [1.1, 8.15, 40.54], [1.1, 8.15, 37.31], [2.09, 1.21, 37.31], [2.09, 1.21, 34.08], [1.1, 8.15, 34.08], [1.11, 8.09, 30.87], [2.03, 1.23, 30.72], [2.21, 0.74, 27.14], [1.02, 7.85, 27.9], [7.05, 6.16, 43.71], [8.04, 9.14, 43.69], [8.04, 9.14, 40.54], [7.05, 6.17, 40.54], [7.04, 6.17, 37.31], [8.03, 9.14, 37.31], [8.03, 9.14, 34.08], [7.04, 6.17, 34.08], [7.12, 6.17, 30.76], [8.05, 9.2, 30.97], [7.97, 9.17, 27.8], [6.99, 6.18, 27.63]], "relaxed_positions_A": [[3.04, 1.3, 6.69], [1.91, 0.94, 7.62], [1.26, 4.46, 7.92], [1.22, 1.94, 8.69], [1.5, 3.45, 9.17], [3.04, 3.63, 9.64], [0.56, 3.79, 10.43], [3.99, 3.99, 10.89], [3.77, 0.57, 11.34], [3.65, 3.05, 12.16], [3.44, 1.51, 12.61], [1.91, 1.3, 13.06], [4.38, 1.17, 13.87], [0.96, 0.96, 14.32], [1.17, 4.38, 14.77], [1.3, 1.91, 15.59], [1.51, 3.44, 16.04], [3.05, 3.65, 16.49], [0.57, 3.78, 17.3], [3.99, 3.99, 17.75], [3.78, 0.57, 18.2], [3.65, 3.05, 19.01], [3.44, 1.51, 19.46], [1.86, 1.32, 19.76], [4.34, 1.26, 20.77], [0.96, 0.89, 21.01], [1.09, 4.37, 21.73], [1.39, 1.77, 22.29], [1.47, 3.27, 22.85], [2.97, 3.54, 23.36], [0.45, 3.33, 24.12], [3.81, 2.89, 24.6], [3.71, 1.25, 24.5], [3.04, 6.25, 6.69], [1.91, 5.9, 7.62], [1.26, 9.41, 7.92], [1.22, 6.89, 8.69], [1.5, 8.41, 9.17], [3.04, 8.59, 9.64], [0.56, 8.74, 10.43], [3.99, 8.94, 10.89], [3.77, 5.52, 11.34], [3.65, 8.0, 12.16], [3.44, 6.47, 12.61], [1.91, 6.26, 13.06], [4.38, 6.13, 13.87], [0.96, 5.92, 14.32], [1.17, 9.34, 14.77], [1.3, 6.86, 15.59], [1.51, 8.39, 16.04], [3.05, 8.6, 16.49], [0.57, 8.73, 17.3], [3.99, 8.94, 17.75], [3.78, 5.52, 18.2], [3.65, 8.0, 19.01], [3.44, 6.47, 19.46], [1.93, 6.18, 19.92], [4.41, 6.07, 20.72], [0.99, 5.9, 21.2], [1.15, 9.22, 21.29], [1.45, 6.87, 22.42], [1.61, 8.48, 22.66], [3.1, 8.97, 23.0], [0.6, 8.87, 23.85], [3.92, 9.51, 24.33], [3.35, 8.83, 25.62], [8.0, 1.3, 6.69], [6.86, 0.94, 7.62], [6.21, 4.46, 7.92], [6.18, 1.94, 8.69], [6.46, 3.45, 9.17], [7.99, 3.63, 9.64], [5.51, 3.79, 10.43], [8.94, 3.99, 10.89], [8.72, 0.57, 11.34], [8.6, 3.05, 12.16], [8.39, 1.51, 12.61], [6.86, 1.3, 13.06], [9.34, 1.17, 13.87], [5.92, 0.96, 14.32], [6.13, 4.38, 14.77], [6.26, 1.91, 15.59], [6.47, 3.44, 16.04], [8.0, 3.65, 16.49], [5.52, 3.78, 17.3], [8.94, 3.99, 17.75], [8.73, 0.57, 18.2], [8.6, 3.05, 19.01], [8.39, 1.51, 19.46], [6.83, 1.37, 19.83], [9.3, 1.17, 20.73], [5.9, 1.0, 21.09], [6.18, 4.48, 22.01], [6.32, 1.88, 22.38], [6.42, 3.31, 23.11], [7.85, 3.42, 23.88], [5.36, 3.35, 24.34], [9.01, 2.54, 24.64], [8.93, 1.01, 24.16], [8.0, 6.25, 6.69], [6.86, 5.9, 7.62], [6.21, 9.41, 7.92], [6.18, 6.89, 8.69], [6.46, 8.41, 9.17], [7.99, 8.59, 9.64], [5.51, 8.74, 10.43], [8.94, 8.94, 10.89], [8.72, 5.52, 11.34], [8.6, 8.0, 12.16], [8.39, 6.47, 12.61], [6.86, 6.26, 13.06], [9.34, 6.13, 13.87], [5.92, 5.92, 14.32], [6.13, 9.34, 14.77], [6.26, 6.86, 15.59], [6.47, 8.39, 16.04], [8.0, 8.6, 16.49], [5.52, 8.73, 17.3], [8.94, 8.94, 17.75], [8.73, 5.52, 18.2], [8.6, 8.0, 19.01], [8.39, 6.47, 19.46], [6.91, 6.19, 20.06], [9.38, 6.16, 20.72], [5.91, 5.93, 21.32], [6.02, 9.34, 21.39], [6.12, 6.99, 22.53], [6.39, 8.57, 22.77], [7.98, 8.79, 22.99], [5.5, 9.17, 23.98], [8.96, 9.28, 24.19], [8.58, 8.52, 25.51], [3.07, 4.16, 43.72], [4.06, 7.14, 43.7], [4.06, 7.14, 40.54], [3.07, 4.17, 40.55], [3.07, 4.17, 37.32], [4.06, 7.14, 37.32], [4.06, 7.14, 34.09], [3.07, 4.17, 34.09], [3.03, 4.17, 30.91], [4.09, 7.09, 30.8], [4.08, 7.25, 27.43], [3.17, 3.71, 26.41], [5.05, 0.2, 43.72], [6.05, 3.18, 43.7], [6.05, 3.18, 40.54], [5.05, 0.21, 40.55], [5.05, 0.21, 37.32], [6.04, 3.18, 37.32], [6.04, 3.18, 34.09], [5.05, 0.21, 34.09], [5.0, 0.21, 30.89], [6.03, 3.21, 30.75], [6.07, 3.25, 27.54], [5.16, 0.35, 27.89], [9.02, 2.18, 43.72], [0.1, 5.16, 43.7], [0.1, 5.16, 40.54], [9.02, 2.19, 40.55], [9.01, 2.19, 37.32], [0.1, 5.16, 37.32], [0.1, 5.16, 34.09], [9.01, 2.19, 34.09], [9.02, 2.23, 30.96], [0.12, 5.1, 31.04], [9.52, 6.1, 25.96], [9.04, 2.62, 26.72], [1.09, 8.13, 43.72], [2.08, 1.19, 43.7], [2.08, 1.2, 40.54], [1.09, 8.14, 40.55], [1.09, 8.13, 37.32], [2.08, 1.2, 37.32], [2.08, 1.2, 34.09], [1.09, 8.13, 34.09], [1.1, 8.07, 30.88], [2.02, 1.22, 30.67], [2.2, 0.73, 27.17], [1.03, 7.87, 27.89], [7.04, 6.15, 43.72], [8.03, 9.12, 43.7], [8.03, 9.12, 40.54], [7.04, 6.15, 40.55], [7.03, 6.15, 37.32], [8.02, 9.12, 37.32], [8.02, 9.12, 34.09], [7.03, 6.15, 34.09], [7.1, 6.16, 30.8], [8.03, 9.18, 30.96], [7.99, 9.17, 27.82], [6.99, 6.18, 27.66]], "largest_force_eV_per_A": 0.075}, "notes_on_the_results": {"warnings": ["The joined cell has rearranged, moving an atom of O in SiO₂ by 2.7 Å and an atom of Ba in BaS by 2.0 Å, and another search could end elsewhere.", "Alone, the slab of SiO₂ has rearranged, moving an atom of O by 2.6 Å. Its bare levels are that slab's, and the work is measured against it.", "The method joins the film to the table's slab again only where under 0.5 J/m² of work is left, so this joined cell is the search's own, and may not be the lowest. A lower one would have a higher work, and could have another line-up and dipole.", "The comparison with measurements had each search's own bare slabs and joined cell, so it doesn't test a work that is found this way."]}, "run_times": ["structure search with the learned potential PET-MAD and D3 (192 atoms): 628 s on 16 vCPUs (AMD EPYC).", "r²SCAN+rVV10 potentials and edges of a bulk crystal in our DFT code, 2 runs (2 to 12 atoms): 4 to 5 s each on 16 vCPUs (AMD EPYC).", "HSE06 band edges of a bulk crystal in our DFT code, 2 runs (2 to 12 atoms): 8 s each on 16 vCPUs (AMD EPYC).", "r²SCAN+rVV10 relaxation of a slab in our DFT code, 5 runs (60 to 192 atoms): 19 to 594 s each on 16 vCPUs (AMD EPYC).", "r²SCAN+rVV10 single point of a slab in our DFT code, 5 runs (60 to 192 atoms): 11 to 101 s each on 16 vCPUs (AMD EPYC, Intel Xeon).", "r²SCAN+rVV10 single point of the table's slab in our DFT code (132 atoms): 67 s on 16 vCPUs (Intel Xeon).", "HSE06 band edges of SiO₂, at listed points and over the zone, in our DFT code (12 atoms): 13 s on 16 vCPUs (AMD EPYC).", "HSE06 band edges of BaS, at listed points and over the zone, in our DFT code (2 atoms): 6 s on 16 vCPUs (AMD EPYC)."]}